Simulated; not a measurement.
{"series": "Local modes of v_W–H_i(-2) across hosts", "what_changes": "the host", "about": "These values are gathered from the members' own records, and the series may have further members that aren't given here. A pair of members is compared in the methods that have both. The methods disagree on it if two put it in opposite orders, each by more than any stated margin, and it's otherwise too close to tell if one is within that margin. Signs are counted likewise. A percentage is null where the mean size is within the margin. Agreement between methods doesn't show that they're right.", "quantities": [{"quantity": "the harmonic wavenumber of the highest local vibrational mode of the defect's light atoms and their neighbours, in cm⁻¹", "methods_and_checks": ["Plane-wave PAW DFT in VASP, by finite displacements, in cells of 64 to 224 sites. Each method relaxes the defect itself, on one fixed lattice. A mode counts as local only outside the host's phonon bands, so a defect with none may still vibrate faster than one whose mode lies in a gap between them. Another method's value is for the mode that is highest in r²SCAN, though it may not be that method's own highest. It's r²SCAN's value times their ratio, which may be from a smaller cell or fewer k-points. A small v is a vacancy. For modes of H, r²SCAN passed a check against 43 measured lines, mostly stretches, in Si, Ge, III–V and II–VI compounds and oxides. Taking the anharmonic fundamental where one is given, it was 3.3% off on average and 12% at worst, and its changes between defects in one host were 15% off, with the right sign in all 61 that were over 3%. Ten of those stretches have only a harmonic value, which was 5% too high on average. With the same anharmonic shifts, HSE06 was about 4% off (mostly too high), PBEsol 6% (mostly too low) and RPBE 3%."], "members": [{"member": "bulk 2H-WSe₂", "note": "In r²SCAN it lies 296% above the host's phonon bands. The light atom with the largest share is H (100%), which is nearest to W at 1.86 Å and W at 1.87 Å.", "r²SCAN": 1239.0, "HSE06": 1243.0, "PBEsol": 1198.0, "RPBE": 1230.0}, {"member": "bulk 2H-WS₂", "note": "In r²SCAN it lies 471% above the host's phonon bands. The light atom with the largest share is H (97%), which is nearest to S at 1.35 Å.", "r²SCAN": 2564.0, "HSE06": 2603.0, "PBEsol": 2396.0, "RPBE": 2488.0}], "agreement": {"margin": 10.0, "all methods": {"on_each_member's_sign": {"agree": 2, "disagree": 0}, "on_each_pair's_order": {"agree": 1, "disagree": 0}}, "HSE06 against r²SCAN": {"on_each_member's_sign": {"agree": 2, "disagree": 0}, "on_each_pair's_order": {"agree": 1, "disagree": 0}, "mean_difference": 21.5, "mean_absolute_difference_as_percent_of_the_mean_size": 1.1, "mean_absolute_difference_in_changes_between_members_as_percent_of_their_mean_size": 2.6}, "PBEsol against r²SCAN": {"on_each_member's_sign": {"agree": 2, "disagree": 0}, "on_each_pair's_order": {"agree": 1, "disagree": 0}, "mean_difference": -104.0, "mean_absolute_difference_as_percent_of_the_mean_size": 5.5, "mean_absolute_difference_in_changes_between_members_as_percent_of_their_mean_size": 9.6}, "RPBE against r²SCAN": {"on_each_member's_sign": {"agree": 2, "disagree": 0}, "on_each_pair's_order": {"agree": 1, "disagree": 0}, "mean_difference": -42.5, "mean_absolute_difference_as_percent_of_the_mean_size": 2.2, "mean_absolute_difference_in_changes_between_members_as_percent_of_their_mean_size": 5.1}}}]}